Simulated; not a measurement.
{"formula": "Ba(OH)Cl·4H2O", "space_group": "P-1", "property": "Bader charges", "method": {"name": "r²SCAN+rVV10, with Bader's analysis of the density", "program": "our DFT code", "known_error": "In our tests on over 100 crystals, our DFT code's and VASP's mean charges of an element differed by 0.01 e in the median, and by about 0.3 e at most, in perchlorates, where our DFT code's match a calculation with all the electrons."}, "notes": ["Sites are numbered by element in the order of the structure's list, and are given only where an element's atoms differ by 0.05 e or more.", "A Bader charge is not an oxidation state: in a salt it's usually smaller, and in an alloy it also counts how the atoms share the space.", "Our own script averages the atoms' charges, and gives any maximum of the density on a bond between two like atoms of a non-metal or metalloid to those atoms.", "The remaining notes are on the crystal's structure and ground state.", "The gap in r²SCAN+rVV10 is typically 20 to 30% too narrow, by our tests."], "values": {"mean_charges_e": {"Ba": 1.69, "O": -1.28, "H": 0.61, "Cl": -0.78}, "charges_of_unlike_sites_e": {"H1": 0.59, "H2": 0.59, "H3": 0.59, "H4": 0.64, "H5": 0.64, "H6": 0.64, "H7": 0.64, "H8": 0.6, "H9": 0.55}, "mean_basin_volumes_Å3": {"Ba": 23.6, "O": 17.4, "H": 2.2, "Cl": 34.5}}, "structure": {"cell": {"a": 6.22, "b": 7.213, "c": 7.913, "alpha": 90.55, "beta": 72.41, "gamma": 89.85}, "sites": [["Ba", "2i", 0.1736, 0.4401, 0.2194], ["O", "2i", 0.162, 0.6729, 0.9322], ["O", "2i", 0.1909, 0.6826, 0.4989], ["O", "2i", 0.2047, 0.3095, 0.6695], ["O", "2i", 0.4504, 0.3186, 0.8925], ["O", "2i", 0.4898, 0.284, 0.3528], ["H", "2i", 0.1413, 0.7953, 0.9874], ["H", "2i", 0.1239, 0.192, 0.6881], ["H", "2i", 0.1736, 0.8022, 0.4489], ["H", "2i", 0.2991, 0.6851, 0.8252], ["H", "2i", 0.3163, 0.3027, 0.5457], ["H", "2i", 0.3188, 0.6991, 0.5524], ["H", "2i", 0.3623, 0.313, 0.8068], ["H", "2i", 0.47, 0.7996, 0.12], ["H", "2i", 0.4629, 0.1553, 0.3306], ["Cl", "2i", 0.1685, -0.006, 0.2149]], "relaxed_in": "r²SCAN+rVV10", "starting_structure": "a guess, made by putting other elements into a known structure and scaling its cell"}, "ground_state": {"method": "r²SCAN+rVV10", "program": "our DFT code", "energy_above_hull_meV_per_atom": 7, "magnetic_order": "none"}, "notes_on_the_results": {"notes": ["The basins leave out 3% of the cell, where the density is under 0.001 electrons per bohr³."]}, "run_times": {"this_property": ["Our DFT code, r²SCAN+rVV10 single point with Bader charges (32 atoms, 120 k-points): 35 s on 16 vCPUs (Intel Xeon)."]}}